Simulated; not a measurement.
{"formula": "Ba2Cu2GaF12", "space_group": "P-1", "property": "orbital make-up of the electronic states", "method": {"name": "r²SCAN, with Löwdin's projections of the states", "program": "our DFT code", "known_error": "In our tests on 61 crystals, our DFT code and VASP agreed within 0.05 eV on a centre and 1 point on a share nine times in ten, but another choice of orbitals often changes a share by 10 to 60% of itself, and typically moves a centre by 0.1 eV, or by 0.3 for an early metal's d and 0.7 for a metal's p."}, "notes": ["Our DFT code projects the states on free atoms' orbitals, made orthogonal by Löwdin's method, and our own script averages over energy, so counts and shares are approximate.", "A shell's centre is the mean energy of the middle 80% of its filled states, over all its element's atoms, and its marks are the means around their 10% and 90% points. Its count includes its share of the bonds, so a formally empty shell has one too.", "What a shell has below the lowest energy that is counted, as in the 2s bands of N, O and F, is left out, so its count can be short.", "Energies are from the valence-band top, and states are counted down to −12 eV, or −17 for Ba 5p and Ga 4s. A shell may have gaps between its marks, so its centre is a mean and needn't be a level. Weight in a distant band can pull a mark far out, and the centre too.", "The shares of the highest filled and the lowest empty state are means over any states that are degenerate with them. Those within 0.3 eV can differ, since a flatter band nearby can outweigh that state.", "The rest of the states lies in shells that aren't named, such as most elements' outer s, or in no orbital, as between the atoms. Most metals' empty p shells aren't projected on, so their neighbours' counts and shares take in part of that weight.", "The empty d shell of Ba is projected on for the shares, and not for the counts.", "The d shell of Ba is wide enough to take in part of the neighbours' states, so its weight in the filled states can be too high.", "These states are calculated without spin–orbit coupling, which would split Ba 5p.", "The remaining notes are on the crystal's structure and ground state.", "r²SCAN can choose the wrong magnetic order, or give one to a crystal that really has none."], "caution": "The crystal's structure or ground state is in some doubt; see the notes after the results.", "structure": {"cell": {"a": 5.27, "b": 6.861, "c": 7.363, "alpha": 64.51, "beta": 70.33, "gamma": 73.81}, "sites": [["Ba", "2i", 0.2064, 0.2944, 0.2664], ["Cu", "2i", 0.4441, 0.7251, 0.3316], ["Ga", "1a", 0, 0, 0], ["F", "2i", 0.0422, 0.7208, 1.0042], ["F", "2i", 0.0947, 0.8893, 0.2606], ["F", "2i", 0.2556, 0.4681, 0.5407], ["F", "2i", 0.3271, 0.847, 0.5347], ["F", "2i", 0.3734, 1.0173, 0.8513], ["F", "2i", 0.4696, 0.4041, 0.8611]], "relaxed_in": "r²SCAN", "starting_structure": "a guess, made by putting other elements into another crystal's structure, and relaxing or resizing it with learned potentials"}, "values": {"filled_shells": {"Ba 5p": {"electrons_per_atom": 6.0, "centre_eV": -10.38, "lower_mark_eV": -10.5, "upper_mark_eV": -9.5}, "Cu 3d": {"electrons_per_atom": 8.9, "centre_eV": -3.39, "lower_mark_eV": -5.8, "upper_mark_eV": -1.4}, "Ga 4s": {"electrons_per_atom": 0.4, "centre_eV": -7.17, "lower_mark_eV": -7.4, "upper_mark_eV": -5.0}, "Ga 4p": {"electrons_per_atom": 0.5, "centre_eV": -5.18, "lower_mark_eV": -6.4, "upper_mark_eV": -3.3}, "F 2p": {"electrons_per_atom": 5.7, "centre_eV": -3.61, "lower_mark_eV": -5.8, "upper_mark_eV": -2.0}}, "shares_within_0.3_eV_of_the_valence_band_top_percent": {"Cu 3d": 70, "F 2p": 27, "the rest": 3}, "shares_within_0.3_eV_of_the_conduction_band_bottom_percent": {"Cu 3d": 66, "F 2p": 32, "the rest": 2}, "shares_of_the_highest_filled_state_percent": {"Cu 3d": 68, "F 2p": 29, "the rest": 3}, "shares_of_the_lowest_empty_state_percent": {"Cu 3d": 66, "F 2p": 32, "the rest": 2}}, "ground_state": {"method": "r²SCAN", "program": "our DFT code", "energy_above_hull_meV_per_atom": 0, "magnetic_order": "antiferromagnetic", "kind_of_order_is_decided_in_this_method": false}, "notes_on_the_results": {"notes": ["The highest energy at which Ba 5p holds most of the states is −10.23 eV, and the next band begins 2.75 eV above that.", "The remaining notes are on the crystal's structure and ground state.", "The magnetic order is undecided, since the lowest states are too close to rank with confidence.", "Without a U, the gap in r²SCAN of a compound with moments on an open d shell can be several times too narrow."]}, "run_times": {"this_property": ["Our DFT code, r²SCAN single point with density of states, 2 runs (34 atoms, 72 k-points, 440-point k-mesh for the density of states, spin-polarised): 16 min each on 16 vCPUs (AMD EPYC).", "Of these, the runs added for the analysis of the shells (methods run: r²SCAN) used 4.3 vCPU-hours.", "Of these, the runs added for the analysis of the band edges (methods run: r²SCAN) used 4.4 vCPU-hours.", "A calculation may also rest on runs that weren't added for it."]}}